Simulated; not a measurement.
{"series": "Thermal ALD from Cu(hfac)2 and AlI3 and then H2", "what_changes": "the film or its face", "about": "These values are gathered from the members' own records, and the series may have further members that aren't given here. A pair of members is compared in the methods that have both. The methods disagree on it if two put it in opposite orders, each by more than any stated margin, and it's otherwise too close to tell if one is within that margin. Signs are counted likewise. A percentage is null where the mean size is within the margin. Agreement between methods doesn't show that they're right.", "quantities": [{"quantity": "the lowest temperature at which one dose of the precursor by itself leaves a C atom a nm² in broken ligands, in K", "methods_and_checks": ["Our own mean-field simulations of thermal ALD on one face of the film, every 25 °C from 50 to 650 °C, with rate constants from plane-wave DFT: rev-vdW-DF2's structures and vibrations, and each functional's single points. Doses are 10 Pa of the precursor for 2 s and 100 Pa of each co-reactant for 10 s. optB88-vdW is close kin to rev-vdW-DF2, and RPBE has no dispersion, which can give a molecule a false barrier to landing. The model has only the film's own surface and buries free carbon only where a quantity says so, so it can miss the decomposition that ends a real window. It assumes that by-products never return, so that an uphill cycle can run, that a dose of Si or B limits itself, and that just one layer of a compound film can react in a cycle, and mixes freely. It also assumes that H and a co-reactant's own species don't crowd the precursor's, though in DFT's layers they do. Many windows rest on that, so a note gives rev-vdW-DF2's value with shared crowding where it differs. Each cycle has its own list of steps, whose choice can change a carbon-bearing precursor's growth hundreds of times, and decide whether there is any. A full layer can jam, since a step's products need their whole size in it, which can give a false lack of growth. Growth can be very sensitive to those sizes: making one residue 7% smaller cut one cycle's a hundredfold, and giving fragments that differ only in H their own sizes, in place of one, moved some onsets by over 200 K, in several functionals alike. Growth counts as the film's where it's near its composition, the precursor doesn't go on depositing with its residues, and no one foreign solid stays favoured, with over one atom a nm² of its foreign elements on the face, through all the doses (in unlimited growth, the precursor's) of the last cycle, or of most of the last ones where they swing. One usually is after some dose, so a real film may be impure. Growth doesn't count as self-limited where a longer dose of the precursor, or of a co-reactant with Al or Zn, was found to raise the deposit steeply, to several layers. All four functionals put every checked deposition from a halide, a carbonyl or RuO4 too far uphill, by about half of its enthalpy's mean size, so a lack of growth, or etching, may be false even where they agree. This model missed our pass mark against published processes (70% of each outcome right, and temperatures within 50 K, better than guessing their median and 75% in order). So did an earlier version, whose cases guided its changes. It ran at its own doses, on flat faces, and is fitted to no case, but wasn't built blind to any. Growth counted, self-limited or not, at any temperature that the paper tried, unless one foreign solid stayed favoured. The figures are rev-vdW-DF2's. Its new cases are too few for a pass. Of 6 processes that grew the metal, it grew it in 3, but all of those are just old cases with one more dose. In 6 that grew an oxide or a nitride, it grew no metal, but nothing else either. For 7 precursors, its temperatures of decomposition were a mean 219 K from the published ones (42% of the absolute temperature; +162 K with its sign), or 120 K (23%; +40 K) if their carbon can become graphite, against 85 K for guessing their median. Many of the published ones are only upper bounds, and one is disputed. On the old cases, which are no test of the changes, it grew the metal in 19 of the 24 that did (RPBE in 4, and rev-vdW-DF2 in 2 if every adsorbate crowds every other), and wrongly in 3 of the 11 that didn't. It was off by 78 K (16%; +58 K) in 18 lowest reported temperatures of growth, against 47 K for guessing, and by 267 K (50%; +255 K) in 8 of decomposition, or 126 K (24%; +37 K) with graphite, against 86 K. Temperatures outside 50 to 650 °C count as those ends, and without graphite 9 of the 15 precursors didn't decompose below 650 °C. Most of the processes that grew the metal burn the ligands of Ru, Rh or Ir, and none confirms the model's growth from a chloride, or of a silicide or an aluminide. The model also missed our pass mark on published processes for Co, Cu, Ni, Pt, W and four nitrides, with no silicide or aluminide among them. They were listed beforehand, but the model was then changed after runs on closely related cycles, and a few weren't calculated. In rev-vdW-DF2 it grew the metal in 13 of 15 that did (7 if every adsorbate crowds every other, and 4 in RPBE), though two of those were only a Cu precursor's own decomposition. The count stayed at 13 until more of nitrogen's steps were added, which made it 14, but that came after these results had been seen, so the gain is no test. It grew the metal in just 2 of 12 more that had been set aside as poorer tests. It grew a conducting nitride in 2 of 10 that did, and only from 450 °C. Of 28 that gave an oxide, another nitride or nothing, it wrongly grew the conductor in 11 (4 with that crowding), and nothing in 14. With O₂ or O₃ as the only co-reactant, all 12 processes of Co, Cu, Ni and W really gave oxides, but it gave the metal in 7. It was off by a mean 122 K (23% of the absolute temperature; +89 K with its sign) in 11 lowest reported temperatures of growth, most of all on the nitrides, against 79 K for guessing their median. In 11 temperatures of decomposition, many only bounds and none on Cu or Ni, it was off by 264 K (51%; +264 K), or 135 K (26%; +84 K) with graphite, against 66 K. Those figures count as 650 °C the 2 that didn't grow below that, and the 7 that didn't decompose (1 with graphite)."], "members": [{"member": "η₂-CuAl(001)", "note": "Perhaps lower in rev-vdW-DF2, r²SCAN+rVV10, optB88-vdW and RPBE. As the precursor lands, a ligand already lets go of much of its hold on the metal, so its binding includes that, and its first barriers aren't those of the whole molecule. Whether a search finds such a form is partly chance, and can make similar precursors' binding differ by over 2 eV. The precursor's carbon has no sink in the model's main runs, so any that stays shuts the face, and limits the growth by assumption. A lack of deposition by the precursor alone, or a window's upper end, is therefore no sign that it's stable. In the other limit, if its carbon can also become graphite with no barrier, which may be too easy, the precursor alone still stops up to 650 °C in rev-vdW-DF2. Other residues, or fragments that don't reach bare C, can still shut the face, so that is no sign of stability either. Near or below the simulated amounts of F* and O*, DFT's layers rebuild the face or react, so their saturation is unsure, and a real face may go on reacting.", "rev-vdW-DF2": 323.0, "r²SCAN+rVV10": 323.0, "optB88-vdW": 323.0, "RPBE": 323.0}, {"member": "θ-CuAl₂(001)", "note": "Perhaps lower in rev-vdW-DF2, r²SCAN+rVV10, optB88-vdW and RPBE. As the precursor lands, a ligand already lets go of much of its hold on the metal, so its binding includes that, and its first barriers aren't those of the whole molecule. Whether a search finds such a form is partly chance, and can make similar precursors' binding differ by over 2 eV. The precursor's carbon has no sink in the model's main runs, so any that stays shuts the face, and limits the growth by assumption. A lack of deposition by the precursor alone, or a window's upper end, is therefore no sign that it's stable. In the other limit, if its carbon can also become graphite with no barrier, which may be too easy, the precursor alone still stops up to 650 °C in rev-vdW-DF2. Other residues, or fragments that don't reach bare C, can still shut the face, so that is no sign of stability either. Near or below the simulated amounts of Cu*, F* and O*, DFT's layers rebuild the face or react, so their saturation is unsure, and a real face may go on reacting.", "rev-vdW-DF2": 323.0, "r²SCAN+rVV10": 323.0, "optB88-vdW": 323.0, "RPBE": 323.0}, {"member": "θ-CuAl₂(101)", "note": "Perhaps lower in rev-vdW-DF2, r²SCAN+rVV10, optB88-vdW and RPBE. As the precursor lands, a ligand already lets go of much of its hold on the metal, so its binding includes that, and its first barriers aren't those of the whole molecule. Whether a search finds such a form is partly chance, and can make similar precursors' binding differ by over 2 eV. The precursor's carbon has no sink in the model's main runs, so any that stays shuts the face, and limits the growth by assumption. A lack of deposition by the precursor alone, or a window's upper end, is therefore no sign that it's stable. In the other limit, if its carbon can also become graphite with no barrier, which may be too easy, the precursor alone still stops up to 650 °C in rev-vdW-DF2. Other residues, or fragments that don't reach bare C, can still shut the face, so that is no sign of stability either. Near or below the simulated amounts of Cu*, F* and O*, DFT's layers rebuild the face or react, so their saturation is unsure, and a real face may go on reacting.", "rev-vdW-DF2": 323.0, "r²SCAN+rVV10": 323.0, "optB88-vdW": 323.0, "RPBE": 323.0}], "agreement": {"margin": 25.0, "all methods but RPBE": {"on_each_member's_sign": {"agree": 3, "disagree": 0}, "on_each_pair's_order": {"agree": 0, "disagree": 0, "too_close_to_tell": 3}}, "all methods": {"on_each_member's_sign": {"agree": 3, "disagree": 0}, "on_each_pair's_order": {"agree": 0, "disagree": 0, "too_close_to_tell": 3}}, "r²SCAN+rVV10 against rev-vdW-DF2": {"on_each_member's_sign": {"agree": 3, "disagree": 0}, "on_each_pair's_order": {"agree": 0, "disagree": 0, "too_close_to_tell": 3}, "mean_difference": 0.0, "mean_absolute_difference_as_percent_of_the_mean_size": 0.0, "mean_absolute_difference_in_changes_between_members_as_percent_of_their_mean_size": null}, "optB88-vdW against rev-vdW-DF2": {"on_each_member's_sign": {"agree": 3, "disagree": 0}, "on_each_pair's_order": {"agree": 0, "disagree": 0, "too_close_to_tell": 3}, "mean_difference": 0.0, "mean_absolute_difference_as_percent_of_the_mean_size": 0.0, "mean_absolute_difference_in_changes_between_members_as_percent_of_their_mean_size": null}, "RPBE against rev-vdW-DF2": {"on_each_member's_sign": {"agree": 3, "disagree": 0}, "on_each_pair's_order": {"agree": 0, "disagree": 0, "too_close_to_tell": 3}, "mean_difference": 0.0, "mean_absolute_difference_as_percent_of_the_mean_size": 0.0, "mean_absolute_difference_in_changes_between_members_as_percent_of_their_mean_size": null}}}, {"quantity": "the width of the film's window of self-limited growth up to 400 °C, in K (25 for each temperature in it)", "methods_and_checks": ["Our own mean-field simulations of thermal ALD on one face of the film, every 25 °C from 50 to 650 °C, with rate constants from plane-wave DFT: rev-vdW-DF2's structures and vibrations, and each functional's single points. Doses are 10 Pa of the precursor for 2 s and 100 Pa of each co-reactant for 10 s. optB88-vdW is close kin to rev-vdW-DF2, and RPBE has no dispersion, which can give a molecule a false barrier to landing. The model has only the film's own surface and buries free carbon only where a quantity says so, so it can miss the decomposition that ends a real window. It assumes that by-products never return, so that an uphill cycle can run, that a dose of Si or B limits itself, and that just one layer of a compound film can react in a cycle, and mixes freely. It also assumes that H and a co-reactant's own species don't crowd the precursor's, though in DFT's layers they do. Many windows rest on that, so a note gives rev-vdW-DF2's value with shared crowding where it differs. Each cycle has its own list of steps, whose choice can change a carbon-bearing precursor's growth hundreds of times, and decide whether there is any. A full layer can jam, since a step's products need their whole size in it, which can give a false lack of growth. Growth can be very sensitive to those sizes: making one residue 7% smaller cut one cycle's a hundredfold, and giving fragments that differ only in H their own sizes, in place of one, moved some onsets by over 200 K, in several functionals alike. Growth counts as the film's where it's near its composition, the precursor doesn't go on depositing with its residues, and no one foreign solid stays favoured, with over one atom a nm² of its foreign elements on the face, through all the doses (in unlimited growth, the precursor's) of the last cycle, or of most of the last ones where they swing. One usually is after some dose, so a real film may be impure. Growth doesn't count as self-limited where a longer dose of the precursor, or of a co-reactant with Al or Zn, was found to raise the deposit steeply, to several layers. All four functionals put every checked deposition from a halide, a carbonyl or RuO4 too far uphill, by about half of its enthalpy's mean size, so a lack of growth, or etching, may be false even where they agree. This model missed our pass mark against published processes (70% of each outcome right, and temperatures within 50 K, better than guessing their median and 75% in order). So did an earlier version, whose cases guided its changes. It ran at its own doses, on flat faces, and is fitted to no case, but wasn't built blind to any. Growth counted, self-limited or not, at any temperature that the paper tried, unless one foreign solid stayed favoured. The figures are rev-vdW-DF2's. Its new cases are too few for a pass. Of 6 processes that grew the metal, it grew it in 3, but all of those are just old cases with one more dose. In 6 that grew an oxide or a nitride, it grew no metal, but nothing else either. For 7 precursors, its temperatures of decomposition were a mean 219 K from the published ones (42% of the absolute temperature; +162 K with its sign), or 120 K (23%; +40 K) if their carbon can become graphite, against 85 K for guessing their median. Many of the published ones are only upper bounds, and one is disputed. On the old cases, which are no test of the changes, it grew the metal in 19 of the 24 that did (RPBE in 4, and rev-vdW-DF2 in 2 if every adsorbate crowds every other), and wrongly in 3 of the 11 that didn't. It was off by 78 K (16%; +58 K) in 18 lowest reported temperatures of growth, against 47 K for guessing, and by 267 K (50%; +255 K) in 8 of decomposition, or 126 K (24%; +37 K) with graphite, against 86 K. Temperatures outside 50 to 650 °C count as those ends, and without graphite 9 of the 15 precursors didn't decompose below 650 °C. Most of the processes that grew the metal burn the ligands of Ru, Rh or Ir, and none confirms the model's growth from a chloride, or of a silicide or an aluminide. The model also missed our pass mark on published processes for Co, Cu, Ni, Pt, W and four nitrides, with no silicide or aluminide among them. They were listed beforehand, but the model was then changed after runs on closely related cycles, and a few weren't calculated. In rev-vdW-DF2 it grew the metal in 13 of 15 that did (7 if every adsorbate crowds every other, and 4 in RPBE), though two of those were only a Cu precursor's own decomposition. The count stayed at 13 until more of nitrogen's steps were added, which made it 14, but that came after these results had been seen, so the gain is no test. It grew the metal in just 2 of 12 more that had been set aside as poorer tests. It grew a conducting nitride in 2 of 10 that did, and only from 450 °C. Of 28 that gave an oxide, another nitride or nothing, it wrongly grew the conductor in 11 (4 with that crowding), and nothing in 14. With O₂ or O₃ as the only co-reactant, all 12 processes of Co, Cu, Ni and W really gave oxides, but it gave the metal in 7. It was off by a mean 122 K (23% of the absolute temperature; +89 K with its sign) in 11 lowest reported temperatures of growth, most of all on the nitrides, against 79 K for guessing their median. In 11 temperatures of decomposition, many only bounds and none on Cu or Ni, it was off by 264 K (51%; +264 K), or 135 K (26%; +84 K) with graphite, against 66 K. Those figures count as 650 °C the 2 that didn't grow below that, and the 7 that didn't decompose (1 with graphite)."], "members": [{"member": "η₂-CuAl(001)", "note": "As the precursor lands, a ligand already lets go of much of its hold on the metal, so its binding includes that, and its first barriers aren't those of the whole molecule. Whether a search finds such a form is partly chance, and can make similar precursors' binding differ by over 2 eV. The precursor's carbon has no sink in the model's main runs, so any that stays shuts the face, and limits the growth by assumption. A lack of deposition by the precursor alone, or a window's upper end, is therefore no sign that it's stable. In the other limit, if its carbon can also become graphite with no barrier, which may be too easy, the precursor alone still stops up to 650 °C in rev-vdW-DF2. Other residues, or fragments that don't reach bare C, can still shut the face, so that is no sign of stability either. Up to 400 °C the film is etched as CuI in only some functionals (325 to 400 °C in RPBE), so that may be their error. At 325 °C that gas's vapour pressure is about 1e-6 Pa in rev-vdW-DF2, 1e-10 Pa in r²SCAN+rVV10, 1e-7 Pa in optB88-vdW and 1e1 Pa in RPBE. Near or below the simulated amounts of F* and O*, DFT's layers rebuild the face or react, so their saturation is unsure, and a real face may go on reacting.", "rev-vdW-DF2": 0.0, "r²SCAN+rVV10": 0.0, "optB88-vdW": 0.0, "RPBE": 0.0}, {"member": "θ-CuAl₂(001)", "note": "As the precursor lands, a ligand already lets go of much of its hold on the metal, so its binding includes that, and its first barriers aren't those of the whole molecule. Whether a search finds such a form is partly chance, and can make similar precursors' binding differ by over 2 eV. The precursor's carbon has no sink in the model's main runs, so any that stays shuts the face, and limits the growth by assumption. A lack of deposition by the precursor alone, or a window's upper end, is therefore no sign that it's stable. In the other limit, if its carbon can also become graphite with no barrier, which may be too easy, the precursor alone still stops up to 650 °C in rev-vdW-DF2. Other residues, or fragments that don't reach bare C, can still shut the face, so that is no sign of stability either. Up to 400 °C the film is etched as CuI in only some functionals (350 to 400 °C in RPBE), so that may be their error. At 350 °C that gas's vapour pressure is about 1e-5 Pa in rev-vdW-DF2, 1e-9 Pa in r²SCAN+rVV10, 1e-6 Pa in optB88-vdW and 1e2 Pa in RPBE. Near or below the simulated amounts of Cu*, F* and O*, DFT's layers rebuild the face or react, so their saturation is unsure, and a real face may go on reacting.", "rev-vdW-DF2": 0.0, "r²SCAN+rVV10": 0.0, "optB88-vdW": 0.0, "RPBE": 0.0}, {"member": "θ-CuAl₂(101)", "note": "As the precursor lands, a ligand already lets go of much of its hold on the metal, so its binding includes that, and its first barriers aren't those of the whole molecule. Whether a search finds such a form is partly chance, and can make similar precursors' binding differ by over 2 eV. The precursor's carbon has no sink in the model's main runs, so any that stays shuts the face, and limits the growth by assumption. A lack of deposition by the precursor alone, or a window's upper end, is therefore no sign that it's stable. In the other limit, if its carbon can also become graphite with no barrier, which may be too easy, the precursor alone still stops up to 650 °C in rev-vdW-DF2. Other residues, or fragments that don't reach bare C, can still shut the face, so that is no sign of stability either. Up to 400 °C the film is etched as CuI in only some functionals (350 to 400 °C in RPBE), so that may be their error. At 350 °C that gas's vapour pressure is about 1e-5 Pa in rev-vdW-DF2, 1e-9 Pa in r²SCAN+rVV10, 1e-6 Pa in optB88-vdW and 1e2 Pa in RPBE. Near or below the simulated amounts of Cu*, F*, I* and O*, DFT's layers rebuild the face or react, so their saturation is unsure, and a real face may go on reacting.", "rev-vdW-DF2": 0.0, "r²SCAN+rVV10": 0.0, "optB88-vdW": 0.0, "RPBE": 0.0}], "agreement": {"margin": 25.0, "all methods but RPBE": {"on_each_member's_sign": {"agree": 0, "disagree": 0, "too_close_to_tell": 3}, "on_each_pair's_order": {"agree": 0, "disagree": 0, "too_close_to_tell": 3}}, "all methods": {"on_each_member's_sign": {"agree": 0, "disagree": 0, "too_close_to_tell": 3}, "on_each_pair's_order": {"agree": 0, "disagree": 0, "too_close_to_tell": 3}}, "r²SCAN+rVV10 against rev-vdW-DF2": {"on_each_member's_sign": {"agree": 0, "disagree": 0, "too_close_to_tell": 3}, "on_each_pair's_order": {"agree": 0, "disagree": 0, "too_close_to_tell": 3}, "mean_difference": 0.0, "mean_absolute_difference_as_percent_of_the_mean_size": null, "mean_absolute_difference_in_changes_between_members_as_percent_of_their_mean_size": null}, "optB88-vdW against rev-vdW-DF2": {"on_each_member's_sign": {"agree": 0, "disagree": 0, "too_close_to_tell": 3}, "on_each_pair's_order": {"agree": 0, "disagree": 0, "too_close_to_tell": 3}, "mean_difference": 0.0, "mean_absolute_difference_as_percent_of_the_mean_size": null, "mean_absolute_difference_in_changes_between_members_as_percent_of_their_mean_size": null}, "RPBE against rev-vdW-DF2": {"on_each_member's_sign": {"agree": 0, "disagree": 0, "too_close_to_tell": 3}, "on_each_pair's_order": {"agree": 0, "disagree": 0, "too_close_to_tell": 3}, "mean_difference": 0.0, "mean_absolute_difference_as_percent_of_the_mean_size": null, "mean_absolute_difference_in_changes_between_members_as_percent_of_their_mean_size": null}}}]}